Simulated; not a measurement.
{"subject": "Diffusion of N along the (10-13)[1-210] symmetric tilt boundary of Ru (hcp)", "series": ["Solutes and the host's own atoms diffusing along the (10-13)[1-210] symmetric tilt boundary of Ru (hcp), in which the moving element changes", "Diffusion of N along grain boundaries of Ru (hcp), in which the boundary changes", "Diffusion of N along the (10-13)[1-210] symmetric tilt boundary of metals, in which the host changes"], "method": "Plane-wave PAW r²SCAN, at a cutoff of 510 eV, with no spin–orbit coupling, zero-point energy, tunnelling or entropy. The periodic cell has 132 sites and one defect, 8.1 Å from its images. Its size is fixed, as are the atoms at its second boundary, 13.5 Å away. The perfect crystal's cell has 96 sites, and meshes that are about as dense. A learned potential proposed the defect's forms and the hops between them, some of several atoms at once, within about 4.5 Å of the boundary. An optimiser of ours then relaxed on r²SCAN's forces the forms that might be lowest, and the forms and saddles of the lowest routes, aiming at 0.03 eV/Å, on 6 k-points and with a Gaussian smearing of 0.25 eV. Those runs had no spin. Hops in which atoms pass from site to site in a ring round the cell were left out. Each relaxed hop was traced from end to end, in steps that move no atom by more than about 1 Å, so a short one may have no points but its ends and its top. No frequencies were calculated. Each energy is a single point on 30 k-points, with a search for lower electronic states, extrapolated from a smearing of 0.15 eV. There the program solves a few k-points and interpolates to the rest, and the search's trials take a coarser mesh. The other methods are such single points on r²SCAN's deciding structures, on 30 k-points, scaled to their own volume of Ru: PBEsol (480 eV, lengths × 0.9954) and RPBE (480 eV, lengths × 1.0116). Lengths, charges and moments are r²SCAN's. A route is a chain of hops that carries N on without end, at least partly along the named direction, and its migration barrier is its highest point over that defect's lowest form. Each activation energy counts from the lowest state in its own cell, so where the boundary binds the mover it can have a higher one than the crystal and still carry more. An activation energy adds the cost of forming that defect from the lowest state of N in the same cell, with the host's atoms taken from or given to the perfect crystal. N was made to travel only as an interstitial.", "known_errors": "In random cases without a gap, a second search, twice as hard and on another potential, changed the easiest direction's value by 0.03 eV on average (2% of the mean value), and by over 0.1 eV in 4 of 32, and the other direction's by 0.02 eV on average (1% of the mean value), and by over 0.1 eV in 3 of 32. In tests, mostly of metals' grain boundaries, a new search in a cell of about twice the area changed the easiest direction's value by 0.15 eV on average (8% of the mean value), and by over 0.1 eV in 7 of 12, and the other direction's by 0.13 eV on average (6% of the mean value), and by over 0.1 eV in 3 of 11. One ordered boundary or interface at 0 K isn't a real one, which is more disordered and has many routes.", "lab_check": "This sort missed its lab check, of activation energies in metals. Differences between guests in one metal were off by 0.41 eV, or 148% of their measured size. Differences between metals' self-diffusion were off by 0.50 eV, or 54% of their measured size. Most guests' measurements are of the triple product, which includes segregation, and were compared with the route's top over the guest in the perfect crystal. The median of three of our higher-energy boundaries stood for a polycrystal. Each was taken in its easiest direction, though a real polycrystal needs the harder ones too.", "clean_boundary": {"method": "r²SCAN", "crystal": "hcp", "disorientation_deg": 62.47, "energy_J_m2": 0.772, "excess_volume_A": 0.11, "work_of_separation_J_m2": 5.85, "roomiest_hole_radius_A": 2.06, "roomiest_hole_radius_in_the_bulk_A": 1.89, "repeat_in_coincidence_cells": 1, "found_by": "A search of 1,768 trials on interatomic potentials, ranked by the learned PET-MAD, varied the grains' slide, the boundary's number of atoms and its repeat, at the crystal's composition. r²SCAN relaxed the lowest candidates, and this is the lowest of those that ended soundly, or the simplest that ties with it."}, "in_the_perfect_crystal": [{"defect": "N on a site", "searched": {"PET-MAD": {"starts": 7, "forms": 3}, "r²SCAN": {"forms": 1}}, "forms": [{"form": "A", "N": {"neighbours_A": {"Ru": [1.98, 1.98, 1.98, 1.98, 2.05]}, "next_atom_beyond_those_A": 3.24, "Voronoi_volume_A3": 11.2, "from_the_nearest_Ru_site_A": 1.76, "Bader_charge_e": -1.04}, "over_the_lowest_form_eV": {"r²SCAN": 0.0}}], "lowest_form_over_the_lowest_state_of_N_here_eV": {"r²SCAN": 1.59, "PBEsol": 1.79, "RPBE": 1.47}}, {"defect": "N as an interstitial", "searched": {"PET-MAD": {"starts": 23, "forms": 2, "paths": 15}, "r²SCAN": {"forms": 2, "paths": 2, "further_tops_looked_at": 1}}, "forms": [{"form": "A", "N": {"neighbours_A": {"Ru": [2.01, 2.01, 2.01, 2.01, 2.01, 2.01]}, "next_atom_beyond_those_A": 3.35, "Voronoi_volume_A3": 8.1, "Bader_charge_e": -1.13}, "over_the_lowest_form_eV": {"r²SCAN": 0.0}}], "lowest_form_over_the_lowest_state_of_N_here_eV": {"r²SCAN": 0.0, "PBEsol": 0.0, "RPBE": 0.0}, "main_hops": [{"hop": 1, "between_forms": ["A", "A"], "atoms_that_move_A": [["N", 2.13]], "N_at_the_top": {"neighbours_A": {"Ru": [1.81, 1.82, 1.82]}, "next_atom_beyond_those_A": 2.66, "Voronoi_volume_A3": 9.3, "Bader_charge_e": -0.94}, "top_over_its_two_ends_eV": {"r²SCAN": [1.01, 1.01]}, "top_over_the_lowest_form_eV": {"r²SCAN": 1.01}}], "lowest_route_in_any_direction": {"hops_in_a_repeat": 2, "repeat_A": 4.26, "highest_hop": 1, "migration_barrier_eV": {"r²SCAN": 1.01, "PBEsol": 1.06, "RPBE": 0.88}}}], "at_the_boundary": [{"defect": "N on a site", "searched": {"PET-MAD": {"starts": 24, "forms": 12}, "r²SCAN": {"forms": 1}}, "forms": [{"form": "A", "N": {"height_A": 0.34, "neighbours_A": {"Ru": [2.02, 2.03, 2.08, 2.09, 2.25, 2.4]}, "next_atom_beyond_those_A": 2.91, "Voronoi_volume_A3": 11.3, "from_the_nearest_Ru_site_A": 1.84, "Bader_charge_e": -1.04}, "over_the_lowest_form_eV": {"r²SCAN": 0.0}}], "lowest_form_over_the_lowest_state_of_N_here_eV": {"r²SCAN": 1.45, "PBEsol": 1.55, "RPBE": 1.4}}, {"defect": "N as an interstitial", "searched": {"PET-MAD": {"starts": 76, "forms": 28, "paths": 327}, "r²SCAN": {"forms": 13, "paths": 14, "further_tops_looked_at": 24}}, "forms": [{"form": "A", "N": {"height_A": 0.0, "neighbours_A": {"Ru": [1.92, 1.97, 1.97, 1.97, 1.97]}, "next_atom_beyond_those_A": 3.0, "Voronoi_volume_A3": 9.0, "Bader_charge_e": -1.05}, "over_the_lowest_form_eV": {"r²SCAN": 0.0}}, {"form": "B", "N": {"height_A": 1.3, "neighbours_A": {"Ru": [1.85, 1.89, 1.89, 1.89]}, "next_atom_beyond_those_A": 2.99, "Voronoi_volume_A3": 10.1, "Bader_charge_e": -0.99}, "over_the_lowest_form_eV": {"r²SCAN": 0.46}}, {"form": "C", "N": {"height_A": 0.63, "neighbours_A": {"Ru": [1.95, 1.97, 1.97, 2.04, 2.04]}, "next_atom_beyond_those_A": 2.73, "Voronoi_volume_A3": 9.0, "Bader_charge_e": -1.06}, "over_the_lowest_form_eV": {"r²SCAN": 0.49}}, {"form": "D", "N": {"height_A": 1.23, "neighbours_A": {"Ru": [1.97, 1.97, 2.0, 2.03, 2.05, 2.05]}, "next_atom_beyond_those_A": 3.17, "Voronoi_volume_A3": 8.2, "Bader_charge_e": -1.12}, "over_the_lowest_form_eV": {"r²SCAN": 0.88}}, {"form": "E", "N": {"height_A": 1.54, "neighbours_A": {"Ru": [1.94, 1.98, 1.99, 2.01, 2.02, 2.29]}, "next_atom_beyond_those_A": 3.19, "Voronoi_volume_A3": 8.5, "Bader_charge_e": -1.11}, "over_the_lowest_form_eV": {"r²SCAN": 0.94}}, {"form": "F", "N": {"height_A": 2.91, "neighbours_A": {"Ru": [1.97, 1.99, 1.99, 2.01, 2.01, 2.15]}, "next_atom_beyond_those_A": 3.29, "Voronoi_volume_A3": 8.3, "Bader_charge_e": -1.12}, "over_the_lowest_form_eV": {"r²SCAN": 1.21}}, {"form": "G", "N": {"height_A": 2.26, "neighbours_A": {"Ru": [1.84, 1.88, 1.88, 1.89]}, "next_atom_beyond_those_A": 2.8, "Voronoi_volume_A3": 9.6, "Bader_charge_e": -0.99}, "over_the_lowest_form_eV": {"r²SCAN": 1.31}}, {"form": "H", "N": {"height_A": 1.31, "neighbours_A": {"Ru": [1.86, 1.87, 1.87, 1.92]}, "next_atom_beyond_those_A": 3.02, "Voronoi_volume_A3": 9.9, "Bader_charge_e": -0.98}, "over_the_lowest_form_eV": {"r²SCAN": 1.39}}], "lowest_form_over_the_lowest_state_of_N_here_eV": {"r²SCAN": 0.0, "PBEsol": 0.0, "RPBE": 0.0}, "main_hops": [{"hop": 1, "between_forms": ["B", "C"], "atoms_that_move_A": [["N", 1.56]], "N_at_the_top": {"height_A": 0.99, "neighbours_A": {"Ru": [1.83, 1.85, 1.88]}, "next_atom_beyond_those_A": 2.39, "Voronoi_volume_A3": 9.8, "Bader_charge_e": -0.99}, "top_over_its_two_ends_eV": {"r²SCAN": [0.89, 0.86]}, "top_over_the_lowest_form_eV": {"r²SCAN": 1.35}}, {"hop": 2, "between_forms": ["F", "D"], "atoms_that_move_A": [["N", 2.0]], "N_at_the_top": {"height_A": 2.08, "neighbours_A": {"Ru": [1.83, 1.85, 1.85]}, "next_atom_beyond_those_A": 2.55, "Voronoi_volume_A3": 9.3, "Bader_charge_e": -0.96}, "top_over_its_two_ends_eV": {"r²SCAN": [0.76, 1.1]}, "top_over_the_lowest_form_eV": {"r²SCAN": 1.97}}, {"hop": 3, "between_forms": ["E", "G"], "atoms_that_move_A": [["N", 1.76]], "N_at_the_top": {"height_A": 2.04, "neighbours_A": {"Ru": [1.83, 1.85, 1.85]}, "next_atom_beyond_those_A": 2.45, "Voronoi_volume_A3": 9.3, "Bader_charge_e": -1.0}, "top_over_its_two_ends_eV": {"r²SCAN": [1.21, 0.84]}, "top_over_the_lowest_form_eV": {"r²SCAN": 2.15}}, {"hop": 4, "between_forms": ["H", "D"], "atoms_that_move_A": [["N", 1.75]], "N_at_the_top": {"height_A": 1.21, "neighbours_A": {"Ru": [1.84, 1.88, 1.89]}, "next_atom_beyond_those_A": 2.35, "Voronoi_volume_A3": 9.3, "Bader_charge_e": -1.0}, "top_over_its_two_ends_eV": {"r²SCAN": [0.77, 1.28]}, "top_over_the_lowest_form_eV": {"r²SCAN": 2.16}}, {"hop": 5, "between_forms": ["G", "F"], "atoms_that_move_A": [["N", 1.57]], "N_at_the_top": {"height_A": 2.48, "neighbours_A": {"Ru": [1.83, 1.86, 1.87]}, "next_atom_beyond_those_A": 2.4, "Voronoi_volume_A3": 9.2, "Bader_charge_e": -1.01}, "top_over_its_two_ends_eV": {"r²SCAN": [0.9, 1.0]}, "top_over_the_lowest_form_eV": {"r²SCAN": 2.21}}], "lowest_route_along_[1-210]": {"hops_in_a_repeat": 2, "repeat_A": {"[1-210]": 2.7, "[30-3-2]": 0.0}, "highest_hop": 1, "migration_barrier_eV": {"r²SCAN": 1.35, "PBEsol": 1.42, "RPBE": 1.24}}, "lowest_route_along_[30-3-2]": {"hops_in_a_repeat": 9, "repeat_A": {"[1-210]": 4.06, "[30-3-2]": 8.22}, "highest_hop": 5, "migration_barrier_eV": {"r²SCAN": 2.21, "PBEsol": 2.28, "RPBE": 2.04}}}], "result": {"in the perfect crystal": {"carried_in_r²SCAN_by": "N as an interstitial", "activation_energy_eV": {"r²SCAN": 1.01, "PBEsol": 1.06, "RPBE": 0.88}}, "along [1-210]": {"carried_in_r²SCAN_by": "N as an interstitial", "activation_energy_eV": {"r²SCAN": 1.35, "PBEsol": 1.42, "RPBE": 1.24}}, "along [30-3-2]": {"carried_in_r²SCAN_by": "N as an interstitial", "activation_energy_eV": {"r²SCAN": 2.21, "PBEsol": 2.28, "RPBE": 2.04}}, "segregation_energy_eV_negative_if_bound": {"r²SCAN": -1.35, "PBEsol": -1.34, "RPBE": -1.26}, "easiest_top_over_the_lowest_state_in_the_perfect_crystal_eV": {"r²SCAN": 0.0, "PBEsol": 0.09, "RPBE": -0.02}, "easiest_direction_less_the_perfect_crystal_eV": {"r²SCAN": 0.35, "PBEsol": 0.36, "RPBE": 0.36}, "agreement": "The methods agree on the sign. In r²SCAN, PBEsol and RPBE the activation energy is higher along the boundary. They span 0.01 eV, or 3% of the largest.", "with_the_segregation_energy_counted": {"about": "That difference plus the segregation energy is the change in the activation energy of the flux of N, while it's dilute and in equilibrium with the perfect crystal. A strongly bound one soon fills its sites, and then gains less.", "easiest_direction_less_the_perfect_crystal_eV": {"r²SCAN": -1.0, "PBEsol": -0.98, "RPBE": -0.89}, "agreement": "The methods agree on the sign. In r²SCAN, PBEsol and RPBE that flux has a lower activation energy along the boundary. They span 0.11 eV, or 11% of the largest."}, "log10_rates": {"about": "The common logarithm of (kT/h) exp(−E/kT), per second, with that activation energy as E. The prefactor is assumed, and entropies and correlation are left out, so it may be off by a few powers of ten.", "at_100_C": {"easiest direction": {"r²SCAN": -5.3, "PBEsol": -6.3, "RPBE": -3.9, "spread": 2.4}, "perfect crystal": {"r²SCAN": -0.8, "PBEsol": -1.4, "RPBE": 1.0, "spread": 2.4}}, "at_400_C": {"easiest direction": {"r²SCAN": 3.0, "PBEsol": 2.5, "RPBE": 3.9, "spread": 1.4}, "perfect crystal": {"r²SCAN": 5.6, "PBEsol": 5.2, "RPBE": 6.6, "spread": 1.4}}}}, "structures": {"of": "N as an interstitial, at the boundary, relaxed in r²SCAN", "cell_A": [[8.1123, 0.0, 0.0], [4.0562, 8.2173, 0.0], [0.0, 0.0, 26.9493]], "boundary_at_z_A": 13.47, "symbols": "Ru Ru Ru Ru Ru Ru Ru Ru Ru Ru Ru Ru Ru Ru Ru Ru Ru Ru Ru Ru Ru Ru Ru Ru Ru Ru Ru Ru Ru Ru Ru Ru Ru Ru Ru Ru Ru Ru Ru Ru Ru Ru Ru Ru Ru Ru Ru Ru Ru Ru Ru Ru Ru Ru Ru Ru Ru Ru Ru Ru Ru Ru Ru Ru Ru Ru Ru Ru Ru Ru Ru Ru Ru Ru Ru Ru Ru Ru Ru Ru Ru Ru Ru Ru Ru Ru Ru Ru Ru Ru Ru Ru Ru Ru Ru Ru Ru Ru Ru Ru Ru Ru Ru Ru Ru Ru Ru Ru Ru Ru Ru Ru Ru Ru Ru Ru Ru Ru Ru Ru Ru Ru Ru Ru Ru Ru Ru Ru Ru Ru Ru Ru N", "lowest_form_A": [[2.03, 3.55, 0.0], [-0.68, 7.32, 0.0], [2.03, 1.07, 1.26], [0.68, 5.48, 1.33], [0.68, 5.48, 25.62], [2.03, 1.07, 25.69], [4.73, 3.55, 0.0], [2.03, 7.32, 0.0], [4.73, 1.07, 1.26], [3.38, 5.48, 1.33], [3.38, 5.48, 25.62], [4.73, 1.07, 25.69], [7.44, 3.55, 0.0], [4.73, 7.32, 0.0], [7.44, 1.07, 1.26], [6.08, 5.48, 1.33], [6.08, 5.48, 25.62], [7.44, 1.07, 25.69], [0.67, 3.08, 2.32], [-0.68, 7.54, 2.61], [-0.68, 5.1, 3.57], [2.03, 1.34, 3.83], [0.68, 7.1, 4.81], [0.68, 3.34, 4.99], [0.68, 0.89, 6.02], [-0.68, 5.33, 6.21], [2.03, 2.89, 7.23], [0.68, 7.33, 7.42], [0.68, 4.88, 8.45], [0.68, 1.11, 8.64], [-0.68, 6.87, 9.62], [2.03, 3.13, 9.87], [2.02, 0.69, 10.84], [0.68, 5.11, 11.12], [0.68, 2.74, 12.13], [-0.75, 7.11, 12.14], [-0.69, 4.64, 13.48], [1.98, 0.89, 13.48], [-0.75, 7.11, 14.81], [0.68, 2.73, 14.82], [0.68, 5.11, 15.83], [2.02, 0.69, 16.11], [2.03, 3.13, 17.08], [-0.68, 6.87, 17.33], [0.68, 1.11, 18.31], [0.68, 4.88, 18.5], [0.68, 7.33, 19.54], [2.03, 2.88, 19.72], [-0.68, 5.33, 20.74], [0.68, 0.89, 20.93], [0.68, 3.34, 21.96], [0.68, 7.1, 22.14], [2.03, 1.34, 23.12], [-0.68, 5.1, 23.38], [-0.68, 7.54, 24.34], [0.67, 3.08, 24.63], [3.38, 3.08, 2.32], [2.03, 7.54, 2.61], [2.03, 5.1, 3.57], [4.73, 1.34, 3.83], [3.38, 7.1, 4.81], [3.38, 3.33, 4.99], [3.38, 0.89, 6.02], [2.03, 5.33, 6.21], [4.73, 2.89, 7.22], [3.38, 7.32, 7.43], [3.38, 4.88, 8.46], [3.38, 1.11, 8.64], [2.03, 6.87, 9.62], [4.73, 3.12, 9.87], [4.73, 0.7, 10.81], [3.38, 5.12, 11.13], [3.37, 2.73, 12.14], [2.11, 7.11, 12.14], [2.04, 4.64, 13.48], [4.73, 1.02, 13.48], [2.11, 7.11, 14.81], [3.37, 2.73, 14.81], [3.38, 5.12, 15.82], [4.73, 0.7, 16.14], [4.73, 3.12, 17.08], [2.03, 6.87, 17.33], [3.38, 1.11, 18.32], [3.38, 4.88, 18.49], [3.38, 7.32, 19.52], [4.73, 2.89, 19.73], [2.03, 5.33, 20.74], [3.38, 0.89, 20.93], [3.38, 3.34, 21.96], [3.38, 7.1, 22.14], [4.73, 1.34, 23.12], [2.03, 5.1, 23.38], [2.03, 7.54, 24.34], [3.38, 3.08, 24.63], [6.08, 3.08, 2.32], [4.73, 7.54, 2.61], [4.73, 5.1, 3.56], [7.44, 1.34, 3.83], [6.08, 7.1, 4.81], [6.08, 3.33, 4.99], [6.08, 0.89, 6.02], [4.73, 5.32, 6.22], [7.44, 2.89, 7.23], [6.08, 7.32, 7.43], [6.08, 4.88, 8.46], [6.09, 1.11, 8.63], [4.73, 6.88, 9.61], [7.44, 3.13, 9.87], [7.44, 0.69, 10.84], [6.08, 5.12, 11.13], [6.09, 2.73, 12.14], [4.73, 7.15, 12.21], [4.73, 4.68, 13.47], [7.48, 0.89, 13.48], [4.73, 7.15, 14.74], [6.09, 2.73, 14.81], [6.08, 5.12, 15.81], [7.44, 0.69, 16.11], [7.44, 3.13, 17.08], [4.73, 6.88, 17.34], [6.09, 1.11, 18.32], [6.08, 4.88, 18.49], [6.08, 7.32, 19.52], [7.44, 2.88, 19.72], [4.73, 5.32, 20.73], [6.08, 0.89, 20.93], [6.08, 3.33, 21.96], [6.08, 7.1, 22.14], [7.44, 1.34, 23.12], [4.73, 5.1, 23.39], [4.73, 7.54, 24.34], [6.08, 3.08, 24.63], [0.68, 7.32, 13.47]], "top_of_the_easiest_route_A": [[2.03, 3.55, 0.0], [-0.68, 7.32, 0.0], [2.03, 1.07, 1.26], [0.68, 5.48, 1.33], [0.68, 5.48, 25.62], [2.03, 1.07, 25.69], [4.73, 3.55, 0.0], [2.03, 7.32, 0.0], [4.73, 1.07, 1.26], [3.38, 5.48, 1.33], [3.38, 5.48, 25.62], [4.73, 1.07, 25.69], [7.44, 3.55, 0.0], [4.73, 7.32, 0.0], [7.44, 1.07, 1.26], [6.08, 5.48, 1.33], [6.08, 5.48, 25.62], [7.44, 1.07, 25.69], [0.68, 3.08, 2.32], [-0.67, 7.54, 2.61], [-0.67, 5.1, 3.57], [2.04, 1.34, 3.83], [0.69, 7.11, 4.81], [0.69, 3.34, 4.99], [0.69, 0.89, 6.01], [-0.66, 5.33, 6.21], [2.04, 2.9, 7.22], [0.7, 7.33, 7.42], [0.7, 4.89, 8.47], [0.7, 1.14, 8.63], [-0.64, 6.89, 9.62], [2.05, 3.12, 9.89], [2.04, 0.69, 10.85], [0.71, 5.14, 11.15], [0.68, 2.73, 12.16], [-0.69, 7.15, 12.21], [-0.72, 4.65, 13.5], [2.01, 0.87, 13.49], [-0.71, 7.12, 14.74], [0.61, 2.66, 14.88], [0.62, 5.11, 15.87], [2.01, 0.66, 16.12], [2.0, 3.1, 17.09], [-0.71, 6.87, 17.34], [0.65, 1.1, 18.32], [0.64, 4.86, 18.51], [0.65, 7.31, 19.53], [2.01, 2.88, 19.73], [-0.7, 5.32, 20.74], [0.66, 0.88, 20.94], [0.66, 3.33, 21.97], [0.66, 7.09, 22.15], [2.02, 1.34, 23.12], [-0.68, 5.09, 23.39], [-0.68, 7.53, 24.34], [0.67, 3.08, 24.64], [3.38, 3.08, 2.32], [2.03, 7.54, 2.61], [2.03, 5.1, 3.56], [4.74, 1.35, 3.83], [3.39, 7.1, 4.8], [3.39, 3.34, 4.98], [3.4, 0.9, 6.02], [2.03, 5.34, 6.19], [4.76, 2.89, 7.22], [3.4, 7.33, 7.42], [3.4, 4.88, 8.38], [3.4, 1.12, 8.62], [2.06, 6.9, 9.6], [4.76, 3.1, 9.86], [4.7, 0.73, 10.82], [3.58, 5.09, 10.92], [3.38, 2.7, 12.15], [2.03, 7.32, 12.21], [1.94, 4.57, 13.77], [4.72, 0.87, 13.49], [1.99, 7.14, 14.78], [3.35, 2.71, 14.86], [3.37, 5.12, 15.88], [4.7, 0.65, 16.12], [4.7, 3.09, 17.08], [2.0, 6.86, 17.35], [3.36, 1.1, 18.32], [3.36, 4.86, 18.51], [3.36, 7.31, 19.53], [4.71, 2.88, 19.73], [2.01, 5.32, 20.75], [3.36, 0.88, 20.94], [3.37, 3.33, 21.97], [3.37, 7.09, 22.15], [4.72, 1.34, 23.12], [2.02, 5.09, 23.39], [2.02, 7.53, 24.34], [3.37, 3.08, 24.64], [6.09, 3.08, 2.31], [4.74, 7.54, 2.61], [4.74, 5.1, 3.56], [7.45, 1.34, 3.83], [6.1, 7.11, 4.8], [6.1, 3.34, 4.99], [6.1, 0.9, 6.01], [4.76, 5.33, 6.2], [7.46, 2.9, 7.24], [6.12, 7.33, 7.42], [6.12, 4.89, 8.44], [6.11, 1.12, 8.64], [4.78, 6.91, 9.59], [7.47, 3.14, 9.9], [7.46, 0.73, 10.84], [6.15, 5.15, 11.15], [6.08, 2.73, 12.14], [4.75, 7.17, 12.19], [4.7, 4.67, 13.5], [7.42, 0.88, 13.5], [4.72, 7.14, 14.76], [6.05, 2.72, 14.83], [6.05, 5.12, 15.82], [7.41, 0.66, 16.13], [7.39, 3.1, 17.09], [4.71, 6.86, 17.34], [6.06, 1.1, 18.32], [6.06, 4.87, 18.5], [6.06, 7.31, 19.53], [7.42, 2.88, 19.73], [4.71, 5.32, 20.74], [6.07, 0.88, 20.94], [6.07, 3.33, 21.97], [6.07, 7.09, 22.15], [7.43, 1.34, 23.12], [4.72, 5.09, 23.39], [4.73, 7.53, 24.34], [6.08, 3.08, 24.64], [2.75, 5.6, 12.48]]}, "run_times": ["search for forms and paths on the learned potential PET-MAD, 18 runs (96 to 133 atoms): 2 to 1,824 s each on 8 vCPUs (AMD EPYC, Intel Xeon).", "search for forms and paths on the learned potential PET-MAD (133 atoms): 1,546 s on 16 vCPUs (Intel Xeon).", "r²SCAN relaxations of forms, paths and saddles in the DFT code, 6 runs (96 to 132 atoms): 153 to 1,256 s each on 8 vCPUs (AMD EPYC, Intel Xeon).", "r²SCAN single point, with a search for lower electronic states, in the DFT code, 15 runs (132 to 133 atoms): 52 to 68 s each on one H100.", "PBEsol stresses of the perfect crystal, for its lattice, in the DFT code (2 atoms): 13 s on 16 vCPUs (AMD EPYC).", "PBEsol single point, with a search for lower electronic states, in the DFT code, 6 runs (132 to 133 atoms): 25 to 35 s each on one H100.", "RPBE stresses of the perfect crystal, for its lattice, in the DFT code (2 atoms): 13 s on 16 vCPUs (AMD EPYC).", "RPBE single point, with a search for lower electronic states, in the DFT code, 6 runs (132 to 133 atoms): 28 to 36 s each on one H100.", "r²SCAN relaxations of forms, paths and saddles in the DFT code, 43 runs (133 atoms): 130 to 3,876 s each on 16 vCPUs (AMD EPYC, Intel Xeon).", "r²SCAN single point, with a search for lower electronic states, in the DFT code, 4 runs (96 to 97 atoms): 584 to 807 s each on 8 vCPUs (AMD EPYC).", "PBEsol single point, with a search for lower electronic states, in the DFT code, 4 runs (96 to 97 atoms): 351 to 420 s each on 8 vCPUs (AMD EPYC).", "RPBE single point, with a search for lower electronic states, in the DFT code, 4 runs (96 to 97 atoms): 338 to 365 s each on 8 vCPUs (AMD EPYC)."]}